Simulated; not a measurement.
{"formula": "Na4SrSi2Te6", "space_group": "C2", "property": "Bader charges", "method": {"name": "r²SCAN+rVV10, with Bader's analysis of the density", "program": "our DFT code", "known_error": "In our tests on over 100 crystals, our DFT code's and VASP's mean charges of an element differed by 0.01 e in the median, and by about 0.3 e at most, in perchlorates, where our DFT code's match a calculation with all the electrons."}, "notes": ["A Bader charge is not an oxidation state: in a salt it's usually smaller, and in an alloy it also counts how the atoms share the space.", "Our own script averages the atoms' charges, and gives any maximum of the density on a bond between two like atoms of a non-metal or metalloid to those atoms.", "The values leave out spin–orbit coupling.", "The remaining notes are on the crystal's structure and ground state.", "The gap in r²SCAN+rVV10 is typically 20 to 30% too narrow, by our tests.", "With spin–orbit coupling a gap in r²SCAN+rVV10 is usually too narrow, so it needn't be nearer the real one than the gap without."], "values": {"mean_charges_e": {"Na": 0.85, "Sr": 1.48, "Si": 0.79, "Te": -1.08}, "mean_basin_volumes_Å3": {"Na": 10.4, "Sr": 20.8, "Si": 16.0, "Te": 51.5}}, "structure": {"cell": {"a": 7.644, "b": 13.218, "c": 8.387, "beta": 107.73}, "sites": [["Na", "2a", 0, 0, 0], ["Na", "2a", 0, 0.3257, 0], ["Na", "2a", 0, 0.6621, 0], ["Na", "2b", 0, 0.83, 0.5], ["Sr", "2b", 0, 0.1632, 0.5], ["Si", "4c", 0.048, 0.4958, 0.6475], ["Te", "4c", 0.2316, 0.492, 0.255], ["Te", "4c", 0.2315, 0.6548, 0.7456], ["Te", "4c", 0.244, 0.3417, 0.748]], "relaxed_in": "r²SCAN+rVV10", "starting_structure": "a guess, made by putting other elements into another crystal's structure, and relaxing or resizing it with learned potentials"}, "ground_state": {"method": "r²SCAN+rVV10", "program": "our DFT code", "energy_above_hull_meV_per_atom": 0, "magnetic_order": "none"}, "run_times": {"this_property": ["Our DFT code, r²SCAN+rVV10 single point with Bader charges (13 atoms, 100 k-points): 9 s on 16 vCPUs (AMD EPYC)."]}}